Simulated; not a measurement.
{"formula": "Mg3MnN3", "space_group": "P6_3/mmc", "property": "orbital make-up of the electronic states", "method": {"name": "r²SCAN, with Löwdin's projections of the states", "program": "our DFT code", "known_error": "In our tests on 61 crystals, our DFT code and VASP agreed within 0.05 eV on a centre and 1 point on a share nine times in ten, but another choice of orbitals often changes a share by 10 to 60% of itself, and typically moves a centre by 0.1 eV, or by 0.3 for an early metal's d and 0.7 for a metal's p."}, "notes": ["Our DFT code projects the states on free atoms' orbitals, made orthogonal by Löwdin's method, and our own script averages over energy, so counts and shares are approximate.", "A shell's centre is the mean energy of the middle 80% of its filled states, over all its element's atoms, and its marks are the means around their 10% and 90% points. Its count includes its share of the bonds, so a formally empty shell has one too.", "What a shell has below the lowest energy that is counted, as in the 2s bands of N, O and F, is left out, so its count can be short.", "Energies are from the valence-band top, and states are counted down to −12 eV. A shell may have gaps between its marks, so its centre is a mean and needn't be a level. Weight in a distant band can pull a mark far out, and the centre too.", "The shares of the highest filled and the lowest empty state are means over any states that are degenerate with them. Those within 0.3 eV can differ, since a flatter band nearby can outweigh that state.", "The rest of the states lies in shells that aren't named, such as most elements' outer s, or in no orbital, as between the atoms. Most metals' empty p shells aren't projected on, so their neighbours' counts and shares take in part of that weight.", "The remaining notes are on the crystal's structure and ground state.", "r²SCAN can choose the wrong magnetic order, or give one to a crystal that really has none."], "caution": "The crystal's structure or ground state is in some doubt; see the notes after the results.", "values": {"filled_shells": {"Mn 3d": {"electrons_per_atom": 5.4, "centre_eV": -2.79, "lower_mark_eV": -5.2, "upper_mark_eV": -0.3}, "N 2p": {"electrons_per_atom": 4.7, "centre_eV": -3.47, "lower_mark_eV": -5.3, "upper_mark_eV": -1.3}}, "shares_within_0.3_eV_of_the_valence_band_top_percent": {"Mn 3d": 51, "N 2p": 41, "the rest": 8}, "shares_within_0.3_eV_of_the_conduction_band_bottom_percent": {"Mn 3d": 43, "N 2p": 27, "the rest": 30}, "shares_of_the_highest_filled_state_percent": {"Mn 3d": 77, "N 2p": 3, "the rest": 20}, "shares_of_the_lowest_empty_state_percent": {"Mn 3d": 51, "N 2p": 23, "the rest": 27}}, "structure": {"cell": {"a": 6.857, "c": 4.302}, "sites": [["Mg", "6h", 0.8284, 0.6568, 0.25], ["Mn", "2c", "1/3", "2/3", 0.25], ["N", "6h", 0.1848, 0.3696, 0.25]], "relaxed_in": "r²SCAN", "starting_structure": "a guess, made by putting other elements into another crystal's structure, and relaxing or resizing it with learned potentials"}, "ground_state": {"method": "r²SCAN", "program": "our DFT code", "energy_above_hull_meV_per_atom": 119, "magnetic_order": "antiferromagnetic"}, "notes_on_the_results": {"notes": ["The remaining notes are on the crystal's structure and ground state.", "The crystal's relaxation began in space group P6_3/m with 14 atoms in the primitive cell, and ended within 0.03 Å of the higher symmetry of space group P6_3/mmc.", "Another structure of this formula, one built by analogy with a form of Ca₃MnN₃, in space group Cmcm, lies 36 meV per atom below the crystal.", "Without a U, the gap in r²SCAN of a compound with moments on an open d shell can be several times too narrow."]}, "run_times": {"this_property": ["Our DFT code, r²SCAN single point with density of states (14 atoms, 150 k-points, 1,300-point k-mesh for the density of states, spin-polarised): 48 s on 16 vCPUs (AMD EPYC)."]}}